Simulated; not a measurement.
{"material": "amorphous Si₆₁La₃₂Al₇ oxide", "family": "silicate, aluminate and oxynitride glasses", "design": {"Al": 7, "Mg": 0, "Sr": 0, "La": 32, "Y": 0, "Sc": 0, "Ta": 0, "Ti": 0, "nitrogen": 0}, "nominal_atomic_percent": {"Si": 21.75, "La": 11.41, "Al": 2.5, "O": 64.35}, "method": "One small cell of this glass, which a learned potential quenched from the melt. r²SCAN in the DFT code relaxed the atoms without spin, in a cell whose volume the potential had set, and HSE06 was run on the result. A gap lies between a cell's highest filled and lowest empty levels at Γ, so tail and defect states count. The formation energy is from the elements' crystals and O₂ and N₂ molecules, with no correction. The quench is many orders of magnitude faster than any real melt's, and the glass has no hydrogen or pores, so a deposited film may be denser or lighter. This composition may crystallise or unmix when it is really melted.", "check_against_measurements": "None of these values has been checked against measurements.", "atoms_in_the_cell": {"Al": 2, "La": 8, "O": 51, "Si": 18}, "shows_crystalline_order": false, "formation_energy_ev_per_atom": -3.166, "r2scan_gap_ev": 4.832, "hse06_gap_ev": 6.031, "relaxation": {"converged": true, "steps": 8, "energy_change_ev": -0.086, "largest_force_left_ev_per_angstrom": 0.056}, "structure_from_the_learned_potential": {"cubic_cell_side_angstrom": 10.492, "positions_angstrom": {"Al": [[1.055, 6.275, 1.305], [6.134, 9.113, 3.878]], "La": [[2.96, 3.776, 5.279], [6.638, 0.512, 10.083], [3.227, 7.752, 4.763], [5.545, 3.064, 7.725], [1.09, 4.47, 8.861], [9.848, 8.463, 3.076], [3.402, 8.949, 1.243], [0.202, 0.859, 0.633]], "O": [[4.396, 5.802, 4.365], [1.05, 1.374, 4.981], [8.257, 7.331, 9.654], [10.461, 5.448, 7.241], [8.229, 4.88, 8.773], [4.758, 8.385, 3.06], [1.363, 2.954, 7.035], [3.52, 9.678, 7.023], [6.944, 10.021, 2.604], [3.144, 10.399, 4.564], [7.107, 5.702, 4.907], [0.267, 4.392, 4.691], [1.598, 0.129, 2.488], [7.16, 2.673, 9.588], [9.549, 6.734, 5.129], [0.573, 3.228, 2.266], [5.525, 9.471, 8.827], [0.901, 9.18, 4.566], [6.142, 4.315, 2.944], [3.043, 3.465, 3.059], [9.376, 2.078, 6.35], [2.34, 0.054, 10.181], [9.375, 0.403, 2.59], [3.7, 7.625, 9.149], [5.958, 6.034, 8.836], [9.023, 0.259, 9.356], [0.336, 6.576, 10.191], [9.915, 8.772, 0.73], [2.443, 2.392, 0.601], [7.846, 4.363, 0.891], [10.298, 5.767, 2.45], [8.746, 10.049, 6.737], [1.773, 6.186, 5.506], [10.255, 8.617, 8.527], [2.068, 4.9, 0.898], [7.299, 2.021, 2.09], [3.592, 5.022, 8.069], [6.91, 1.379, 7.164], [4.061, 1.718, 6.243], [5.464, 9.91, 5.302], [1.807, 7.577, 2.167], [0.543, 0.474, 7.548], [5.407, 3.827, 5.515], [7.752, 1.031, 4.622], [7.747, 6.984, 7.082], [4.36, 1.82, 9.268], [9.852, 3.173, 10.012], [8.691, 3.794, 3.295], [4.536, 0.532, 0.963], [4.671, 7.406, 7.026], [7.551, 8.206, 4.529]], "Si": [[8.326, 3.724, 9.942], [7.439, 3.651, 2.289], [9.737, 10.092, 8.05], [1.587, 0.087, 4.099], [7.878, 0.782, 3.031], [8.125, 1.006, 6.211], [3.454, 1.223, 10.44], [0.471, 1.727, 6.492], [4.156, 0.192, 5.828], [4.437, 6.354, 8.307], [0.25, 5.726, 5.709], [9.812, 7.842, 9.9], [7.935, 6.942, 5.473], [5.758, 4.951, 4.412], [4.37, 8.747, 8.032], [10.194, 4.309, 3.163], [2.145, 3.512, 1.764], [7.564, 6.347, 8.56]]}}, "structure_relaxed_by_dft": {"cubic_cell_side_angstrom": 10.492, "positions_angstrom": {"Al": [[1.044, 6.274, 1.301], [6.125, 9.131, 3.893]], "La": [[2.971, 3.73, 5.207], [6.62, 0.497, 10.155], [3.238, 7.735, 4.816], [5.55, 3.064, 7.735], [1.119, 4.472, 8.845], [9.914, 8.453, 3.08], [3.371, 8.957, 1.29], [0.193, 0.865, 0.618]], "O": [[4.369, 5.772, 4.339], [1.075, 1.381, 4.995], [8.282, 7.316, 9.648], [10.404, 5.404, 7.238], [8.167, 4.853, 8.76], [4.737, 8.395, 3.098], [1.389, 2.963, 7.035], [3.547, 9.712, 7.064], [6.915, 10.026, 2.594], [3.157, 10.392, 4.573], [7.08, 5.719, 4.896], [0.263, 4.398, 4.668], [1.586, 0.095, 2.516], [7.167, 2.629, 9.602], [9.539, 6.726, 5.121], [0.581, 3.241, 2.253], [5.601, 9.443, 8.833], [0.903, 9.191, 4.618], [6.143, 4.304, 2.941], [3.086, 3.405, 2.987], [9.393, 2.095, 6.335], [2.317, 0.05, 10.199], [9.362, 0.381, 2.546], [3.731, 7.663, 9.167], [5.952, 6.071, 8.859], [9.026, 0.255, 9.372], [0.36, 6.586, 10.169], [9.932, 8.775, 0.713], [2.402, 2.415, 0.537], [7.857, 4.343, 0.881], [10.263, 5.762, 2.418], [8.75, 10.082, 6.742], [1.753, 6.174, 5.533], [10.257, 8.624, 8.509], [2.076, 4.919, 0.9], [7.306, 2.017, 2.075], [3.597, 5.051, 8.099], [6.91, 1.427, 7.102], [4.058, 1.734, 6.245], [5.473, 9.91, 5.333], [1.742, 7.584, 2.208], [0.54, 0.503, 7.574], [5.405, 3.834, 5.518], [7.787, 0.995, 4.601], [7.731, 6.966, 7.083], [4.358, 1.803, 9.277], [9.855, 3.183, 9.974], [8.688, 3.777, 3.3], [4.5, 0.533, 0.981], [4.683, 7.417, 7.026], [7.55, 8.22, 4.541]], "Si": [[8.321, 3.702, 9.925], [7.444, 3.646, 2.278], [9.731, 10.105, 8.054], [1.597, 0.084, 4.132], [7.874, 0.769, 3.009], [8.141, 1.031, 6.193], [3.435, 1.216, 10.443], [0.482, 1.746, 6.504], [4.163, 0.209, 5.843], [4.436, 6.38, 8.317], [0.226, 5.704, 5.719], [9.83, 7.85, 9.886], [7.928, 6.946, 5.471], [5.747, 4.941, 4.406], [4.421, 8.766, 8.04], [10.185, 4.31, 3.143], [2.15, 3.518, 1.732], [7.559, 6.342, 8.569]]}}, "run_times": ["a learned potential's quench at 7 K/ps in LAMMPS, 4 melts to a run, 4 runs (401 atoms): 3,905 to 4,040 s each on 4 vCPUs (AMD EPYC).", "a learned potential's quench of 6 small cells in LAMMPS (81 atoms): 223 s on 4 vCPUs (AMD EPYC).", "r²SCAN relaxation, 6 runs (79 to 84 atoms): 51 to 124 s each on 16 vCPUs (AMD EPYC, Intel Xeon).", "r²SCAN single point, 6 runs (79 to 84 atoms): 5 to 14 s each on 16 vCPUs (AMD EPYC, Intel Xeon).", "HSE06 single point, 6 runs (79 to 84 atoms): 13 to 23 s each on 16 vCPUs (AMD EPYC)."]}